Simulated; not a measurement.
{"formula": "TiNbMn", "space_group": "Imma", "property": "plasma frequency and Fermi velocity", "method": {"name": "r²SCAN", "program": "The DFT code and BoltzTraP2 26.3.1", "known_error": "In our tests on 28 metals, its plasma frequencies missed the measured ones by 13% in the median and were mostly too high, most of all in the magnets Fe and FeSn, at 1.7 and 2.6 times the measured."}, "notes": ["BoltzTraP2 interpolated the bands from 865 irreducible k-points. The sums over the Fermi surface are at 300 K, without spin–orbit coupling. The plasma frequency is Drude's, unscreened. All electrons are taken to have one mean free path λ, which isn't calculated. Correlations that make electrons heavier are left out.", "These are the figures of the magnetic order that is given, and can change much with that order.", "The remaining notes are on the crystal's structure and ground state.", "r²SCAN can give a metal moments that are too large, or that the real one lacks, and can choose the wrong order."], "values": {"plasma_frequency_eV": 3.58, "rms_fermi_velocity_1e5_m_per_s": 3.67, "resistivity_times_mean_free_path_1e-16_ohm_m2": 15.4, "lowest_plasma_frequency_eV": 3.02, "highest_plasma_frequency_eV": 4.41, "resistivity_times_mean_free_path_along_best_axis_1e-16_ohm_m2": 10.7, "resistivity_times_mean_free_path_along_worst_axis_1e-16_ohm_m2": 20.7, "spin_polarisation_of_current_percent": 30}, "structure": {"cell": {"a": 5.242, "b": 5.272, "c": 7.059}, "sites": [["Ti", "4e", 0, 0.25, 0.6189], ["Nb", "4a", 0, 0, 0], ["Mn", "4c", 0.25, 0.25, 0.25]], "relaxed_in": "r²SCAN", "starting_structure": "a guess, made by putting other elements into a known structure and scaling its cell"}, "ground_state": {"method": "r²SCAN", "program": "dft", "energy_above_hull_meV_per_atom": 141, "magnetic_order": "ferrimagnetic"}, "notes_on_the_results": {"notes": ["The plasma frequency is 4.41 eV along b, 3.12 along a and 3.02 along c, with a root mean square of 3.58.", "The resistivity times λ is 10.7 × 10⁻¹⁶ Ω m² along b, 18.5 along a and 20.7 along c, with a harmonic mean of 15.4.", "The mean plasma frequency is 2.88 eV for the majority spin and 2.11 eV for the minority spin, which add in squares. In these sums the two spins have 0.40 and 0.19 states per eV and atom, with root-mean-square velocities of 3.60 and 3.83 × 10⁵ m/s. With one relaxation time, the current's spin polarisation is 30%, in favour of the majority spin."]}, "run_times": {"this_property": ["r²SCAN single point with band energies, 5 runs (6 atoms, 10×10×10 k-mesh, spin-polarised): from 11 s (bands at 320 k-points) to 32 s (bands at 343 k-points) on 16 vCPUs, summing to 1.8 min.", "BoltzTraP2, band interpolation and Boltzmann transport, 3 runs (6 atoms, 14 bands): from 9 s (125 irreducible k-points) to 11 s (865 irreducible k-points) on 4 vCPUs (AMD EPYC), summing to 30 s.", "Together these used 30 vCPU-minutes."]}}